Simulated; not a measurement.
{"formula": "Y3NiPd2In3", "space_group": "P-62m", "property": "orbital make-up of the electronic states", "method": {"name": "r²SCAN, with Löwdin's projections of the states", "program": "our DFT code", "known_error": "In our tests on 61 crystals, our DFT code and VASP agreed within 0.05 eV on a centre and 1 point on a share nine times in ten, but another choice of orbitals often changes a share by 10 to 60% of itself, and typically moves a centre by 0.1 eV, or by 0.3 for an early metal's d and 0.7 for a metal's p."}, "notes": ["Our DFT code projects the states on free atoms' orbitals, made orthogonal by Löwdin's method, and our own script averages over energy, so counts and shares are approximate.", "A shell's centre is the mean energy of the middle 80% of its filled states, over all its element's atoms, and its marks are the means around their 10% and 90% points. Its count includes its share of the bonds, so a formally empty shell has one too.", "Energies are from the Fermi level, and states are counted down to −12 eV, or −17 for Y 4d, In 5s and In 5p. A shell may have gaps between its marks, so its centre is a mean and needn't be a level. Weight in a distant band can pull a mark far out, and the centre too.", "Densities of states are of both spins, and are converged to about 5%, except beside narrow peaks and in dips. Those at the Fermi level are averaged over about 0.1 eV, so beside a steep edge they take in its tail.", "The rest of the states lies in shells that aren't named, such as most elements' outer s, or in no orbital, as between the atoms. Most metals' empty p shells aren't projected on, so their neighbours' counts and shares take in part of that weight.", "The d shell of Y is wide enough to take in part of the neighbours' states, so its weight in the filled states and at the Fermi level can be too high.", "These states are calculated without spin–orbit coupling, which would split In 5p."], "structure": {"cell": {"a": 7.636, "c": 3.765}, "sites": [["Y", "3f", 0.4081, 0, 0], ["Ni", "1a", 0, 0, 0], ["Pd", "2d", "1/3", "2/3", 0.5], ["In", "3g", 0.7521, 0, 0.5]], "relaxed_in": "r²SCAN", "starting_structure": "a guess, made by putting other elements into another crystal's structure, and relaxing or resizing it with learned potentials"}, "values": {"filled_shells": {"Y 4d": {"electrons_per_atom": 2.0, "centre_eV": -2.27, "lower_mark_eV": -5.3, "upper_mark_eV": -0.2}, "Ni 3d": {"electrons_per_atom": 8.9, "centre_eV": -1.55, "lower_mark_eV": -2.4, "upper_mark_eV": -0.8}, "Pd 4d": {"electrons_per_atom": 9.3, "centre_eV": -3.41, "lower_mark_eV": -4.0, "upper_mark_eV": -2.5}, "In 5s": {"electrons_per_atom": 1.1, "centre_eV": -5.79, "lower_mark_eV": -7.9, "upper_mark_eV": -2.1}, "In 5p": {"electrons_per_atom": 2.3, "centre_eV": -2.44, "lower_mark_eV": -5.5, "upper_mark_eV": -0.4}}, "states_at_the_fermi_level_per_eV_per_atom": 0.87, "mean_states_per_eV_per_atom_in_ranges_from_the_fermi_level": {"−1.5 to 0 eV": 0.8, "−0.3 to 0 eV": 0.71, "0 to 0.3 eV": 0.65, "0 to 1.5 eV": 0.43}, "shares_at_the_fermi_level_percent": {"Y 4d": 43, "In 5p": 32, "Ni 3d": 10, "Pd 4d": 4, "In 5s": 1, "the rest": 9}, "states_at_the_fermi_level_per_eV_per_atom_of_its_element": {"Y 4d": 1.13, "Ni 3d": 0.75, "Pd 4d": 0.17, "In 5s": 0.03, "In 5p": 0.84}}, "ground_state": {"method": "r²SCAN", "program": "our DFT code", "energy_above_hull_meV_per_atom": 0, "magnetic_order": "none"}, "notes_on_the_results": {"notes": ["Within 1.5 eV of the Fermi level the density of states, per eV and atom and averaged over about 0.1 eV, is highest (1.86) at −1.45 eV. It stays above half of that from −1.63 to −1.27 eV, which reaches beyond those 1.5 eV. Within 1.5 eV of the Fermi level it is lowest (0.26) at +0.85 eV."]}, "run_times": {"this_property": ["Our DFT code, r²SCAN single point with density of states (9 atoms, 360 k-points, 1,700-point k-mesh for the density of states): 19 s on 16 vCPUs (AMD EPYC)."]}}